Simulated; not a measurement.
{"series": "Guests on P's site in In4AsP3 (P-43m)", "what_changes": "the guest", "about": "These values are gathered from the members' own records, and the series may have further members that aren't given here. A pair of members is compared in the methods that have both. The methods disagree on it if two put it in opposite orders, each by more than any stated margin, and it's otherwise too close to tell if one is within that margin. Signs are counted likewise. A percentage is null where the mean size is within the margin. Agreement between methods doesn't show that they're right.", "quantities": [{"quantity": "the donor level, at which it stops being positive, in eV below the conduction-band bottom", "methods_and_checks": ["Each member is one guest atom in a supercell at one k-point, corrected for the cell's size, and usually by a larger cell in r²SCAN, which in narrow gaps has four. With VASP its structures were searched for in PBEsol and relaxed in r²SCAN, with rVV10 where that is named. The hybrids HSE06 and DD-RSH-CAM, in our DFT code, start mainly from those and from each other's, and r²SCAN's levels are set against HSE06's band edges, so the three aren't independent. Spin–orbit coupling is left out. Where an element has several sites, members may be on different ones. A value that isn't settled is left out, and the members' own records have further doubts. On 104 measured levels r²SCAN was 14% of the gap off on average, which passed our mark. It missed on 3d metals on a site and in Ge. On 105 measured levels HSE06 was 13% of the gap off on average, which passed our mark. It missed on 3d metals on a site, on interstitials and in Ge. On 98 measured levels DD-RSH-CAM was 16% of the gap off on average, which passed our mark. It missed on 3d metals on a site, on interstitials, in Ge, on single acceptors, on interstitial hydrogen and on 3d metals. The tests of the method as it's run here weren't blind: the calculation, and our rules for which values count, were refined after results on those cases had been seen, though nothing was fitted to them. In earlier blind tests against measurement, all three passed our mark on hydrogen and missed it on single donors, and r²SCAN passed it on 3d metals and missed it on single acceptors. A level in the gap is never negative, so the tally of signs says nothing here."], "members": [{"member": "H", "note": "It is (+2/0) in each method.", "r²SCAN+rVV10": 0.73, "HSE06": 0.61, "DD-RSH-CAM": 0.67}, {"member": "B", "note": "None was found in HSE06 and DD-RSH-CAM. None is counted, though there may be one, in r²SCAN+rVV10. It has no larger supercell."}, {"member": "C", "note": "None was found in each method."}, {"member": "N", "note": "None was found in each method."}, {"member": "O", "r²SCAN+rVV10": 0.21, "HSE06": 0.14, "DD-RSH-CAM": 0.19}, {"member": "F", "note": "It is (+2/0) in each method.", "r²SCAN+rVV10": 0.73, "HSE06": 0.6, "DD-RSH-CAM": 0.66}, {"member": "Si", "note": "None was found in each method. It has no larger supercell."}, {"member": "S", "note": "A hydrogen-like model gives it in each method.", "r²SCAN+rVV10": 0.01, "HSE06": 0.0, "DD-RSH-CAM": 0.0}, {"member": "Cl", "note": "It is (+2/0) in each method.", "r²SCAN+rVV10": 0.17, "HSE06": 0.08, "DD-RSH-CAM": 0.12}, {"member": "Ge", "note": "None was found in each method. It has no larger supercell."}, {"member": "Se", "note": "A hydrogen-like model gives it in each method.", "r²SCAN+rVV10": 0.01, "HSE06": 0.0, "DD-RSH-CAM": 0.0}, {"member": "Br", "note": "A hydrogen-like model gives it in each method.", "r²SCAN+rVV10": 0.01, "HSE06": 0.0, "DD-RSH-CAM": 0.0}, {"member": "Sn", "r²SCAN+rVV10": 0.92, "HSE06": 0.95, "DD-RSH-CAM": 0.92}, {"member": "Sb", "note": "None was found in each method."}, {"member": "Te", "note": "A hydrogen-like model gives it in each method.", "r²SCAN+rVV10": 0.01, "HSE06": 0.0, "DD-RSH-CAM": 0.0}, {"member": "I", "note": "A hydrogen-like model gives it in each method.", "r²SCAN+rVV10": 0.01, "HSE06": 0.0, "DD-RSH-CAM": 0.0}, {"member": "Bi", "note": "None was found in each method."}], "agreement": {"margin": 0.05, "all methods": {"on_each_member's_sign": {"agree": 5, "disagree": 0, "too_close_to_tell": 5}, "on_each_pair's_order": {"agree": 33, "disagree": 0, "too_close_to_tell": 12}}, "HSE06 against r²SCAN+rVV10": {"on_each_member's_sign": {"agree": 5, "disagree": 0, "too_close_to_tell": 5}, "on_each_pair's_order": {"agree": 33, "disagree": 0, "too_close_to_tell": 12}, "mean_difference": -0.043, "mean_absolute_difference_as_percent_of_the_mean_size": 17.4, "mean_absolute_difference_in_changes_between_members_as_percent_of_their_mean_size": 15.9}, "DD-RSH-CAM against r²SCAN+rVV10": {"on_each_member's_sign": {"agree": 5, "disagree": 0, "too_close_to_tell": 5}, "on_each_pair's_order": {"agree": 33, "disagree": 0, "too_close_to_tell": 12}, "mean_difference": -0.025, "mean_absolute_difference_as_percent_of_the_mean_size": 8.9, "mean_absolute_difference_in_changes_between_members_as_percent_of_their_mean_size": 6.9}}}, {"quantity": "the acceptor level, at which it turns negative, in eV above the valence-band top", "methods_and_checks": ["Each member is one guest atom in a supercell at one k-point, corrected for the cell's size, and usually by a larger cell in r²SCAN, which in narrow gaps has four. With VASP its structures were searched for in PBEsol and relaxed in r²SCAN, with rVV10 where that is named. The hybrids HSE06 and DD-RSH-CAM, in our DFT code, start mainly from those and from each other's, and r²SCAN's levels are set against HSE06's band edges, so the three aren't independent. Spin–orbit coupling is left out. Where an element has several sites, members may be on different ones. A value that isn't settled is left out, and the members' own records have further doubts. On 104 measured levels r²SCAN was 14% of the gap off on average, which passed our mark. It missed on 3d metals on a site and in Ge. On 105 measured levels HSE06 was 13% of the gap off on average, which passed our mark. It missed on 3d metals on a site, on interstitials and in Ge. On 98 measured levels DD-RSH-CAM was 16% of the gap off on average, which passed our mark. It missed on 3d metals on a site, on interstitials, in Ge, on single acceptors, on interstitial hydrogen and on 3d metals. The tests of the method as it's run here weren't blind: the calculation, and our rules for which values count, were refined after results on those cases had been seen, though nothing was fitted to them. In earlier blind tests against measurement, all three passed our mark on hydrogen and missed it on single donors, and r²SCAN passed it on 3d metals and missed it on single acceptors. A level in the gap is never negative, so the tally of signs says nothing here."], "members": [{"member": "H", "note": "None was found in each method."}, {"member": "B", "note": "It isn't settled in r²SCAN+rVV10. It has no larger supercell.", "HSE06": 0.14, "DD-RSH-CAM": 0.22}, {"member": "C", "note": "A hydrogen-like model gives it in each method.", "r²SCAN+rVV10": 0.04, "HSE06": 0.04, "DD-RSH-CAM": 0.04}, {"member": "N", "note": "None was found in each method."}, {"member": "O", "r²SCAN+rVV10": 1.07, "HSE06": 1.05, "DD-RSH-CAM": 1.09}, {"member": "F", "note": "None was found in each method."}, {"member": "Si", "note": "It has no larger supercell.", "r²SCAN+rVV10": 0.13, "HSE06": 0.07, "DD-RSH-CAM": 0.14}, {"member": "S", "note": "None was found in each method."}, {"member": "Cl", "note": "None was found in r²SCAN+rVV10. None is counted, though there may be one, in HSE06 and DD-RSH-CAM."}, {"member": "Ge", "note": "It has no larger supercell.", "r²SCAN+rVV10": 0.21, "HSE06": 0.17, "DD-RSH-CAM": 0.23}, {"member": "Se", "note": "None was found in each method."}, {"member": "Br", "note": "None was found in each method."}, {"member": "Sn", "r²SCAN+rVV10": 0.52, "HSE06": 0.47, "DD-RSH-CAM": 0.54}, {"member": "Sb", "note": "None was found in each method."}, {"member": "Te", "note": "None was found in each method."}, {"member": "I", "note": "None is counted, though there may be one, in each method."}, {"member": "Bi", "note": "None was found in each method."}], "agreement": {"margin": 0.05, "all methods": {"on_each_member's_sign": {"agree": 5, "disagree": 0, "too_close_to_tell": 1}, "on_each_pair's_order": {"agree": 13, "disagree": 0, "too_close_to_tell": 2}}, "DD-RSH-CAM against HSE06": {"on_each_member's_sign": {"agree": 5, "disagree": 0, "too_close_to_tell": 1}, "on_each_pair's_order": {"agree": 13, "disagree": 0, "too_close_to_tell": 2}, "mean_difference": 0.0533, "mean_absolute_difference_as_percent_of_the_mean_size": 16.5, "mean_absolute_difference_in_changes_between_members_as_percent_of_their_mean_size": 8.0}, "r²SCAN+rVV10 against HSE06": {"on_each_member's_sign": {"agree": 4, "disagree": 0, "too_close_to_tell": 1}, "on_each_pair's_order": {"agree": 9, "disagree": 0, "too_close_to_tell": 1}, "mean_difference": 0.034, "mean_absolute_difference_as_percent_of_the_mean_size": 9.4, "mean_absolute_difference_in_changes_between_members_as_percent_of_their_mean_size": 6.2}}}, {"quantity": "formation energy from the elements at 0 K, with the Fermi level in mid-gap, in eV", "methods_and_checks": ["The guest comes from its element at 0 K, and any atom that it replaces returns to its own, so no compound limits their chemical potentials. The Fermi level is in the middle of HSE06's gap, and each method has its own lowest charge there. The elements have r²SCAN's structures and magnetic orders in each method, but for weak moments and moves worth under 0.05 eV, and any change that r²SCAN found in a larger supercell is added in each. Unless it's noted otherwise, the r²SCAN and rev-vdW-DF2 values are VASP's, shifted by our DFT code's difference from it on single points in r²SCAN. The HSE06 value comes from the same code and supercells as its levels, with no dispersion forces. The rev-vdW-DF2 value comes from single points in VASP on r²SCAN's structures and spins, at each charge within 0.5 eV of the lowest in r²SCAN. HSE06's and rev-vdW-DF2's formation energies haven't been checked against measurements."], "members": [{"member": "H", "r²SCAN+rVV10": 2.4, "HSE06": 2.45, "rev-vdW-DF2": 1.92}, {"member": "B", "note": "The charge in mid-gap is −1 in r²SCAN+rVV10, −2 in HSE06, −2 in rev-vdW-DF2. It has no larger supercell.", "r²SCAN+rVV10": 3.43, "HSE06": 3.59, "rev-vdW-DF2": 2.98}, {"member": "C", "r²SCAN+rVV10": 3.18, "HSE06": 3.38, "rev-vdW-DF2": 2.81}, {"member": "N", "r²SCAN+rVV10": 1.34, "HSE06": 1.73, "rev-vdW-DF2": 1.06}, {"member": "O", "r²SCAN+rVV10": -1.0, "HSE06": -0.64, "rev-vdW-DF2": -1.33}, {"member": "F", "r²SCAN+rVV10": -1.81, "HSE06": -1.56, "rev-vdW-DF2": -2.04}, {"member": "Si", "note": "It has no larger supercell.", "r²SCAN+rVV10": 1.73, "HSE06": 1.78, "rev-vdW-DF2": 1.53}, {"member": "S", "r²SCAN+rVV10": -0.81, "HSE06": -0.77, "rev-vdW-DF2": -0.78}, {"member": "Cl", "r²SCAN+rVV10": -0.54, "HSE06": -0.33, "rev-vdW-DF2": -0.5}, {"member": "Ge", "note": "It has no larger supercell.", "r²SCAN+rVV10": 1.48, "HSE06": 1.55, "rev-vdW-DF2": 1.3}, {"member": "Se", "r²SCAN+rVV10": -0.76, "HSE06": -0.77, "rev-vdW-DF2": -0.63}, {"member": "Br", "r²SCAN+rVV10": -0.04, "HSE06": -0.05, "rev-vdW-DF2": 0.06}, {"member": "Sn", "r²SCAN+rVV10": 1.94, "HSE06": 2.05, "rev-vdW-DF2": 1.8}, {"member": "Sb", "r²SCAN+rVV10": 0.57, "HSE06": 0.57, "rev-vdW-DF2": 0.68}, {"member": "Te", "r²SCAN+rVV10": -0.18, "HSE06": -0.21, "rev-vdW-DF2": 0.0}, {"member": "I", "r²SCAN+rVV10": 0.52, "HSE06": 0.52, "rev-vdW-DF2": 0.63}, {"member": "Bi", "r²SCAN+rVV10": 1.11, "HSE06": 1.12, "rev-vdW-DF2": 1.16}], "agreement": {"margin": 0.1, "all methods": {"on_each_member's_sign": {"agree": 15, "disagree": 0, "too_close_to_tell": 2}, "on_each_pair's_order": {"agree": 128, "disagree": 3, "too_close_to_tell": 5}}, "HSE06 against r²SCAN+rVV10": {"on_each_member's_sign": {"agree": 16, "disagree": 0, "too_close_to_tell": 1}, "on_each_pair's_order": {"agree": 130, "disagree": 3, "too_close_to_tell": 3}, "mean_difference": 0.109, "mean_absolute_difference_as_percent_of_the_mean_size": 8.5, "mean_absolute_difference_in_changes_between_members_as_percent_of_their_mean_size": 8.2}, "rev-vdW-DF2 against r²SCAN+rVV10": {"on_each_member's_sign": {"agree": 15, "disagree": 0, "too_close_to_tell": 2}, "on_each_pair's_order": {"agree": 132, "disagree": 0, "too_close_to_tell": 4}, "mean_difference": -0.112, "mean_absolute_difference_as_percent_of_the_mean_size": 14.9, "mean_absolute_difference_in_changes_between_members_as_percent_of_their_mean_size": 14.4}}}, {"quantity": "its charge with the Fermi level in mid-gap", "methods_and_checks": ["Each member is one guest atom in a supercell at one k-point, corrected for the cell's size, and usually by a larger cell in r²SCAN, which in narrow gaps has four. With VASP its structures were searched for in PBEsol and relaxed in r²SCAN, with rVV10 where that is named. The hybrids HSE06 and DD-RSH-CAM, in our DFT code, start mainly from those and from each other's, and r²SCAN's levels are set against HSE06's band edges, so the three aren't independent. Spin–orbit coupling is left out. Where an element has several sites, members may be on different ones. A value that isn't settled is left out, and the members' own records have further doubts. On 104 measured levels r²SCAN was 14% of the gap off on average, which passed our mark. It missed on 3d metals on a site and in Ge. On 105 measured levels HSE06 was 13% of the gap off on average, which passed our mark. It missed on 3d metals on a site, on interstitials and in Ge. On 98 measured levels DD-RSH-CAM was 16% of the gap off on average, which passed our mark. It missed on 3d metals on a site, on interstitials, in Ge, on single acceptors, on interstitial hydrogen and on 3d metals. The tests of the method as it's run here weren't blind: the calculation, and our rules for which values count, were refined after results on those cases had been seen, though nothing was fitted to them. In earlier blind tests against measurement, all three passed our mark on hydrogen and missed it on single donors, and r²SCAN passed it on 3d metals and missed it on single acceptors. In the tallies, a charge of 0 or two equal charges count as too close to tell."], "members": [{"member": "H", "r²SCAN+rVV10": 0.0, "HSE06": 0.0, "DD-RSH-CAM": 0.0}, {"member": "B", "note": "It has no larger supercell.", "r²SCAN+rVV10": -1.0, "HSE06": -2.0, "DD-RSH-CAM": -1.0}, {"member": "C", "r²SCAN+rVV10": -1.0, "HSE06": -1.0, "DD-RSH-CAM": -1.0}, {"member": "N", "r²SCAN+rVV10": 0.0, "HSE06": 0.0, "DD-RSH-CAM": 0.0}, {"member": "O", "r²SCAN+rVV10": 1.0, "HSE06": 1.0, "DD-RSH-CAM": 1.0}, {"member": "F", "r²SCAN+rVV10": 0.0, "HSE06": 0.0, "DD-RSH-CAM": 0.0}, {"member": "Si", "note": "It has no larger supercell.", "r²SCAN+rVV10": -1.0, "HSE06": -1.0, "DD-RSH-CAM": -1.0}, {"member": "S", "r²SCAN+rVV10": 1.0, "HSE06": 1.0, "DD-RSH-CAM": 1.0}, {"member": "Cl", "r²SCAN+rVV10": 2.0, "HSE06": 2.0, "DD-RSH-CAM": 2.0}, {"member": "Ge", "note": "It has no larger supercell.", "r²SCAN+rVV10": -1.0, "HSE06": -1.0, "DD-RSH-CAM": -1.0}, {"member": "Se", "r²SCAN+rVV10": 1.0, "HSE06": 1.0, "DD-RSH-CAM": 1.0}, {"member": "Br", "r²SCAN+rVV10": 2.0, "HSE06": 2.0, "DD-RSH-CAM": 2.0}, {"member": "Sn", "r²SCAN+rVV10": -1.0, "HSE06": -1.0, "DD-RSH-CAM": -1.0}, {"member": "Sb", "r²SCAN+rVV10": 0.0, "HSE06": 0.0, "DD-RSH-CAM": 0.0}, {"member": "Te", "r²SCAN+rVV10": 1.0, "HSE06": 1.0, "DD-RSH-CAM": 1.0}, {"member": "I", "r²SCAN+rVV10": 2.0, "HSE06": 2.0, "DD-RSH-CAM": 2.0}, {"member": "Bi", "r²SCAN+rVV10": 0.0, "HSE06": 0.0, "DD-RSH-CAM": 0.0}], "agreement": {"all methods": {"on_each_member's_sign": {"agree": 12, "disagree": 0, "too_close_to_tell": 5}, "on_each_pair's_order": {"agree": 107, "disagree": 0, "too_close_to_tell": 29}}, "HSE06 against r²SCAN+rVV10": {"on_each_member's_sign": {"agree": 12, "disagree": 0, "too_close_to_tell": 5}, "on_each_pair's_order": {"agree": 107, "disagree": 0, "too_close_to_tell": 29}, "mean_difference": -0.0588, "mean_absolute_difference_as_percent_of_the_mean_size": 6.7, "mean_absolute_difference_in_changes_between_members_as_percent_of_their_mean_size": 9.3}, "DD-RSH-CAM against r²SCAN+rVV10": {"on_each_member's_sign": {"agree": 12, "disagree": 0, "too_close_to_tell": 5}, "on_each_pair's_order": {"agree": 107, "disagree": 0, "too_close_to_tell": 29}, "mean_difference": 0.0, "mean_absolute_difference_as_percent_of_the_mean_size": 0.0, "mean_absolute_difference_in_changes_between_members_as_percent_of_their_mean_size": 0.0}}}, {"quantity": "the distance from the guest to its nearest atom at that charge, in Å", "methods_and_checks": ["It is VASP's, in the first supercell, after a search in PBEsol, and wasn't checked against measurement. Each functional relaxes from the last one's structure, and stops once it's predicted to gain under 8 meV more (16 in r²SCAN, after its first step), so distances may be a few hundredths of an Å off its own minimum, or still the last one's."], "members": [{"member": "H", "r²SCAN+rVV10": 1.98}, {"member": "B", "note": "It has no larger supercell.", "r²SCAN+rVV10": 2.28}, {"member": "C", "r²SCAN+rVV10": 2.23}, {"member": "N", "r²SCAN+rVV10": 2.25}, {"member": "O", "r²SCAN+rVV10": 2.32}, {"member": "F", "r²SCAN+rVV10": 2.21}, {"member": "Si", "note": "It has no larger supercell.", "r²SCAN+rVV10": 2.54}, {"member": "S", "r²SCAN+rVV10": 2.63}, {"member": "Cl", "r²SCAN+rVV10": 2.84}, {"member": "Ge", "note": "It has no larger supercell.", "r²SCAN+rVV10": 2.56}, {"member": "Se", "r²SCAN+rVV10": 2.71}, {"member": "Br", "r²SCAN+rVV10": 2.93}, {"member": "Sn", "r²SCAN+rVV10": 2.7}, {"member": "Sb", "r²SCAN+rVV10": 2.74}, {"member": "Te", "r²SCAN+rVV10": 2.84}, {"member": "I", "r²SCAN+rVV10": 3.03}, {"member": "Bi", "r²SCAN+rVV10": 2.81}]}]}